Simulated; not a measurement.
{"series": "Bi clusters on bare Ge(100), with buckled dimers (p(2×2))", "what_changes": "the number of atoms", "about": "These values are gathered from the members' own records, and the series may have further members that aren't given here. A pair of members is compared in the methods that have both. The methods disagree on it if two put it in opposite orders, each by more than any stated margin, and it's otherwise too close to tell if one is within that margin. Signs are counted likewise. A percentage is null where the mean size is within the margin. Agreement between methods doesn't show that they're right.", "quantities": [{"quantity": "binding of the last atom, against a lone adatom, in eV", "methods_and_checks": ["Slab DFT in our DFT code, on the lowest flat and heaped clusters that a search with learned potentials and DFT found. Each semilocal method relaxed those, and any hybrid's or VASP's values are single points. A positive binding is a gain. One that breaks or much stretches a bond of the slab counts as reacted, and is used only where no other was found, or where most clusters react. A cluster is heaped if an atom sits on top of others, or stands over 1.2 Å above one and clearly further from the slab, so an upright one counts. Any other is called flat, and can be tilted, puckered or even three-dimensional. Either may be a saddle. This method missed our own marks against measurements. In r²SCAN+rVV10, dimers' binding on metals had a median error of 47% (0.09 eV; always guessing the measured median gives 34%), too strong in 6 of 14, with the right sign in 10 of 11 changes over 0.1 eV. Lone atoms' binding, nearly all on metals, had a median error of 26% (0.53 eV; always guessing the measured median gives 15%), too strong in 21 of 26, with the right sign in 48 of 62 changes over 0.1 eV. Whether the flat cluster of six is the lower gave the observed wetting in 50 of 59 pairs, and wrongly said 'wets' in 9 and 'does not wet' in 0, while guessing that metals alone are wetted gets 50. No nitride, silica or passivated face was among these. The search can miss a form's lowest cluster, and the slab, its mesh or a sheet's cell can be too small. A search of twice the effort from another seed, on 25 random pairs whose surface mostly stays intact, ended over 0.1 eV lower for 8 of 129 structures and as much higher for 1 (by at most 1.2 eV, or 11% of that one's binding against free atoms). It found 6 forms that the first hadn't, and missed 3. With a denser mesh (and a metal one layer thicker) or a wider sheet, the binding per atom of 12 clusters of four against free atoms moved by at most 0.09 eV (2%). Heaped less flat moved by at most 0.11 eV (10% of its mean size), but for one case whose new search missed the lowest heap, by 2.0 eV."], "members": [{"member": "2 atoms", "note": "In rev-vdW-DF2 its lone adatom is another, from a wider search. Its own record lists doubts.", "r²SCAN+rVV10": 1.29, "PBEsol": 1.27, "rev-vdW-DF2": 0.81, "HSE06+D3(BJ)": 1.3}, {"member": "3 atoms", "note": "In rev-vdW-DF2 its lone adatom is another, from a wider search. Its own record lists doubts.", "r²SCAN+rVV10": -0.01, "PBEsol": -0.02, "rev-vdW-DF2": 0.11}, {"member": "4 atoms", "note": "In rev-vdW-DF2 its lone adatom is another, from a wider search. Its own record lists doubts.", "r²SCAN+rVV10": 1.05, "PBEsol": 1.08, "rev-vdW-DF2": 0.82}, {"member": "5 atoms", "note": "In rev-vdW-DF2 its lone adatom is another, from a wider search. Its own record lists doubts.", "r²SCAN+rVV10": 0.15, "PBEsol": 0.06, "rev-vdW-DF2": 0.03}, {"member": "6 atoms", "note": "In rev-vdW-DF2 its lone adatom is another, from a wider search. Its own record lists doubts.", "r²SCAN+rVV10": 1.3, "PBEsol": 1.31, "rev-vdW-DF2": 1.09}], "agreement": {"margin": 0.05, "all methods": {"on_each_member's_sign": {"agree": 3, "disagree": 0, "too_close_to_tell": 2}, "on_each_pair's_order": {"agree": 7, "disagree": 1, "too_close_to_tell": 2}}, "PBEsol against r²SCAN+rVV10": {"on_each_member's_sign": {"agree": 4, "disagree": 0, "too_close_to_tell": 1}, "on_each_pair's_order": {"agree": 9, "disagree": 0, "too_close_to_tell": 1}, "mean_difference": -0.016, "mean_absolute_difference_as_percent_of_the_mean_size": 4.2, "mean_absolute_difference_in_changes_between_members_as_percent_of_their_mean_size": 7.2}, "rev-vdW-DF2 against r²SCAN+rVV10": {"on_each_member's_sign": {"agree": 3, "disagree": 0, "too_close_to_tell": 2}, "on_each_pair's_order": {"agree": 7, "disagree": 1, "too_close_to_tell": 2}, "mean_difference": -0.184, "mean_absolute_difference_as_percent_of_the_mean_size": 30.5, "mean_absolute_difference_in_changes_between_members_as_percent_of_their_mean_size": 34.8}}}, {"quantity": "heaped less flat, for the whole cluster (positive if flat is lower), in eV", "methods_and_checks": ["Slab DFT in our DFT code, on the lowest flat and heaped clusters that a search with learned potentials and DFT found. Each semilocal method relaxed those, and any hybrid's or VASP's values are single points. A positive binding is a gain. One that breaks or much stretches a bond of the slab counts as reacted, and is used only where no other was found, or where most clusters react. A cluster is heaped if an atom sits on top of others, or stands over 1.2 Å above one and clearly further from the slab, so an upright one counts. Any other is called flat, and can be tilted, puckered or even three-dimensional. Either may be a saddle. This method missed our own marks against measurements. In r²SCAN+rVV10, dimers' binding on metals had a median error of 47% (0.09 eV; always guessing the measured median gives 34%), too strong in 6 of 14, with the right sign in 10 of 11 changes over 0.1 eV. Lone atoms' binding, nearly all on metals, had a median error of 26% (0.53 eV; always guessing the measured median gives 15%), too strong in 21 of 26, with the right sign in 48 of 62 changes over 0.1 eV. Whether the flat cluster of six is the lower gave the observed wetting in 50 of 59 pairs, and wrongly said 'wets' in 9 and 'does not wet' in 0, while guessing that metals alone are wetted gets 50. No nitride, silica or passivated face was among these. The search can miss a form's lowest cluster, and the slab, its mesh or a sheet's cell can be too small. A search of twice the effort from another seed, on 25 random pairs whose surface mostly stays intact, ended over 0.1 eV lower for 8 of 129 structures and as much higher for 1 (by at most 1.2 eV, or 11% of that one's binding against free atoms). It found 6 forms that the first hadn't, and missed 3. With a denser mesh (and a metal one layer thicker) or a wider sheet, the binding per atom of 12 clusters of four against free atoms moved by at most 0.09 eV (2%). Heaped less flat moved by at most 0.11 eV (10% of its mean size), but for one case whose new search missed the lowest heap, by 2.0 eV."], "members": [{"member": "3 atoms", "note": "In rev-vdW-DF2 its lone adatom is another, from a wider search. Its own record lists doubts.", "r²SCAN+rVV10": 0.52, "PBEsol": 0.58, "rev-vdW-DF2": 0.59}, {"member": "4 atoms", "note": "In rev-vdW-DF2 its lone adatom is another, from a wider search. Its own record lists doubts.", "r²SCAN+rVV10": 0.31, "PBEsol": 0.3, "rev-vdW-DF2": 0.2, "HSE06+D3(BJ)": 0.37}, {"member": "5 atoms", "note": "In rev-vdW-DF2 its lone adatom is another, from a wider search. Its own record lists doubts.", "r²SCAN+rVV10": 0.31, "PBEsol": 0.33, "rev-vdW-DF2": 0.3}, {"member": "6 atoms", "note": "In rev-vdW-DF2 its lone adatom is another, from a wider search. Its own record lists doubts.", "r²SCAN+rVV10": 0.44, "PBEsol": 0.43, "rev-vdW-DF2": 0.41, "HSE06+D3(BJ)": 0.38}], "agreement": {"margin": 0.05, "all methods": {"on_each_member's_sign": {"agree": 4, "disagree": 0}, "on_each_pair's_order": {"agree": 4, "disagree": 0, "too_close_to_tell": 2}}, "PBEsol against r²SCAN+rVV10": {"on_each_member's_sign": {"agree": 4, "disagree": 0}, "on_each_pair's_order": {"agree": 5, "disagree": 0, "too_close_to_tell": 1}, "mean_difference": 0.015, "mean_absolute_difference_as_percent_of_the_mean_size": 6.3, "mean_absolute_difference_in_changes_between_members_as_percent_of_their_mean_size": 31.6}, "rev-vdW-DF2 against r²SCAN+rVV10": {"on_each_member's_sign": {"agree": 4, "disagree": 0}, "on_each_pair's_order": {"agree": 5, "disagree": 0, "too_close_to_tell": 1}, "mean_difference": -0.02, "mean_absolute_difference_as_percent_of_the_mean_size": 13.9, "mean_absolute_difference_in_changes_between_members_as_percent_of_their_mean_size": 73.7}, "HSE06+D3(BJ) against r²SCAN+rVV10": {"on_each_member's_sign": {"agree": 2, "disagree": 0}, "on_each_pair's_order": {"agree": 0, "disagree": 0, "too_close_to_tell": 1}, "mean_difference": 0.0, "mean_absolute_difference_as_percent_of_the_mean_size": 16.0, "mean_absolute_difference_in_changes_between_members_as_percent_of_their_mean_size": 92.3}}}]}